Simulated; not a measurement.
{"material": "Pnma PtGe(011) on Pbam Pb₃O₄(110)", "family": "metals on semiconductors and insulators", "design": {"substrate": "Pb3O4", "film": "PtGe", "fit": 1}, "method": "One abrupt interface between two stoichiometric slabs in vacuum, at 0 K, with the film strained to the substrate. Indices are on the axes of each space group's standard setting. Each crystal was relaxed beforehand in r²SCAN+rVV10 in VASP. The learned potential PET-MAD ranked its faces and endings, and with D3 chose the arrangement, and but for magnetic metals and some other magnets set the film's thinning and inner displacements and each slab's far face, which DFT holds as they are. r²SCAN+rVV10 in our DFT code (PAW, 480 eV, dipole correction) relaxed up to 6 Å on each side of the interface, and the same atoms of each slab alone, for up to three pairs of endings. The values are those of the pair with the highest work of separation less the cost of its two cuts, which is the potential's less what the bare slabs gain in DFT. Band edges are those of the unstrained bulk crystals in HSE06, plus any spin–orbit shift from r²SCAN in VASP, lined up by the atoms' potentials in each slab's middle, and followed to the interface along any field there.", "check_against_measurements": {"summary": "The barriers were compared with published measurements on 249 pairs, whatever face was measured and with a pair's two barriers related by its measured gap, and were 0.45 eV off for electrons and 0.53 for holes (root mean square), with the largest misses on wide gaps. Their differences between two substrates under one metal beat predicting none, though for electrons only narrowly without the gaps of over 5 eV, but those between two metals on one substrate didn't: they were 0.44 eV off against 0.38, though 70% of those measured at 0.2 eV or more had the right sign. The works were compared with those of 62 pairs, mostly from liquid drops on ceramics or glass and then raised by 28% (the median by which the solid metals' calculated surface energies exceed their liquids' measured surface tensions), and were 0.76 J/m² too high on average, most of all on nitrides, SiC and diamond, and their differences were worse than predicting none (1.04 against 0.54 J/m²). The dipole is unchecked. Where two metals' barriers were calculated to differ by 0.65 eV or more, the measured difference was typically a third of that, so a ranking of metals is the calculation's, and may not hold in real contacts. The 25 electron barriers that were calculated at 0.6 eV or less, with 1.5 eV or more for holes, were 0.5 eV too low on average. About a fifth of the library was added after this comparison: most of its magnets, ordered alloys and semimetals, every crystal of over 24 atoms, and those with Pr, Nd or a noble gas. Eleven electron barriers with those metals, seven of them Cr's, were then 0.77 eV off, or 0.43 without Cr on BN, which was 2.2 eV too low. Three more were stopped unfinished.", "properties": {"electron barrier": {"bar": "missed, with an error in a change of substrate of 0.63 eV, against a bar of 0.40 and 1.31 for predicting no change", "least_change_taken_as_resolved": "0.65 eV"}, "hole barrier": {"bar": "missed, with an error in a change of substrate of 0.80 eV, against a bar of 0.40 and 1.71 for predicting no change", "least_change_taken_as_resolved": "0.8 eV"}}, "failed": {"a barrier's change between two metals on one substrate": "an error of 0.44 eV, against a bar of 0.40 and 0.38 for predicting no change", "work of separation": "an error in a change of 1.04 J/m², against a bar of 0.45 and 0.54 for predicting no change"}}, "known_limit": "Against measurements of liquid metals on crystals with a gap, this method's works of separation did worse than predicting no change. They are those of ideal, clean faces, and can be many times the measured ones, above all on diamond, SiC and nitrides.", "warnings": ["Nothing tests how far the two crystals would react in time, or whether this interface could be grown. Other faces, endings or oxygen contents can give very different values."], "caution": "Some of these results are doubtful; see the notes after them.", "substrate": {"formula": "Pb3O4", "space_group": "Pbam", "lattice_lengths_A": [6.808, 9.883, 3.439], "face": "(110)", "cells_in_the_ending": 1, "outer_planes_before_relaxing": "Pb₂O, O at 0.5 Å, O₂ at 1.6 Å, Pb₂O at 2.0 Å", "on_the_relaxed_bare_face": "each element's outermost atom lies at a depth of 0.0 Å for O and 0.1 Å for Pb", "hse06_gap_eV": 1.74, "r2scan_rvv10_gap_without_spin_orbit_coupling_eV": 1.23, "spin_orbit_coupling_included": true, "bare_ionisation_energy_eV": 5.57, "bare_electron_affinity_eV": 3.83}, "film": {"formula": "PtGe", "space_group": "Pnma", "lattice_lengths_A": [5.757, 3.713, 6.092], "face": "(011)", "cells_in_the_ending": 1, "outer_planes_before_relaxing": "Ge₂, Pt₂ at 0.9 Å, Pt₂ at 1.3 Å, Ge₂ at 2.1 Å", "on_the_relaxed_bare_face": "each element's outermost atom lies at a depth of 0.0 Å for Ge and 1.0 Å for Pt", "note": "The lattice lengths are the unstrained crystal's, and the bare levels the strained film's.", "bare_work_function_eV": 4.89}, "fit": "2 cells of PtGe(011) on 2 of Pb₃O₄(110), with [01-1] along [001], in 82.5 Å² and 176 atoms; the film is strained by +4.2% and −3.6% in the plane and −1.0% along its normal", "values": {"electron_barrier_eV": 0.15, "hole_barrier_eV": 1.59, "work_of_separation_J_per_m2": 1.21, "shortest_distance_across_A": 1.78, "interface_dipole_eV": 0.9}, "standard_errors": {"electron_barrier_eV": 0.2, "hole_barrier_eV": 0.2, "interface_dipole_eV": 0.2}, "definitions": {"electron_barrier_eV": "The substrate's conduction edge less the Fermi level.", "hole_barrier_eV": "The Fermi level less the substrate's valence edge.", "work_of_separation_J_per_m2": "The energy to part the interface into two relaxed slabs, with the film still strained.", "shortest_distance_across_A": "The shortest distance between an atom of the substrate and one of the film.", "interface_dipole_eV": "How far joining raises the film's levels against the substrate's, from where a common vacuum level puts them.", "standard_errors": "Rough allowances for tied endings, a field in a slab, charge in r²SCAN's bands or a semimetal's gap on the k-mesh. They aren't statistical, and leave out the method's own error."}, "search": ["the learned potential PET-MAD, with D3's dispersion, relaxed 32 placings, and has a work of separation of 1.36 J/m² for this one", "Pb₃O₄ ends, before relaxing and in one cell of its face, in Pb₂O, O at 0.5 Å, O₂ at 1.6 Å, Pb₂O at 2.0 Å", "PtGe ends, before relaxing and in one cell of its face, in Ge₂, Pt₂ at 0.9 Å, Pt₂ at 1.3 Å, Ge₂ at 2.1 Å"], "other_endings": [], "bonding": "shortest distance across 1.78 Å (Ge–O, the film's atom first); contacts within 1.17 times their covalent radii and 0.7 Å of both atoms' shortest: Ge–O 4.8 per nm² at 1.78–1.83 Å, Pt–Pb 6.1 per nm² at 2.91–3.26 Å", "structure": {"cell_A": [[6.878, 0.0, 0.0], [0.0, 12.001, 0.0], [0.0, 0.0, 48.0]], "symbols": "O Pb Pb O O O Pb Pb O O O Pb Pb O O Pb Pb O O O Pb Pb O O O Pb Pb O O Pb Pb O O O Pb Pb O O O Pb Pb O O Pb Pb O O O Pb Pb O O O Pb Pb O O Pb Pb O O O Pb Pb O O O Pb Pb O O Pb Pb O O O Pb Pb O O O Pb Pb O O Pb Pb O O O Pb Pb O O O Pb Pb O O Pb Pb O O O Pb Pb O O O Pb Pb O Ge Ge Pt Pt Pt Pt Ge Ge Ge Ge Pt Pt Pt Pt Ge Ge Ge Ge Pt Pt Pt Pt Ge Ge Ge Ge Pt Pt Pt Pt Ge Ge Ge Ge Pt Pt Pt Pt Ge Ge Ge Ge Pt Pt Pt Pt Ge Ge Ge Ge Pt Pt Pt Pt Ge Ge Ge Ge Pt Pt Pt Pt Ge Ge", "substrate_atoms": 112, "positions_from_the_learned_potential_A": [[6.88, 10.56, 7.24], [1.72, 3.04, 7.38], [1.72, 9.08, 7.46], [1.72, 5.42, 7.73], [1.72, 1.0, 8.71], [0.0, 3.39, 8.83], [6.88, 11.63, 9.07], [0.0, 5.6, 9.07], [6.88, 7.76, 9.35], [1.72, 10.24, 9.49], [1.72, 5.71, 10.53], [1.72, 2.17, 10.85], [1.72, 8.1, 10.9], [0.0, 0.59, 11.0], [0.0, 6.72, 12.8], [1.72, 11.21, 12.92], [1.72, 5.15, 13.01], [1.72, 1.62, 13.3], [1.72, 9.09, 14.31], [0.0, 11.58, 14.46], [0.0, 7.72, 14.72], [0.0, 1.72, 14.72], [0.0, 3.87, 14.97], [1.72, 6.36, 15.12], [1.72, 1.83, 16.13], [1.72, 10.3, 16.43], [1.72, 4.24, 16.52], [0.0, 8.73, 16.63], [0.0, 2.86, 18.41], [1.72, 7.34, 18.52], [1.72, 1.28, 18.61], [1.72, 9.76, 18.91], [1.72, 5.22, 19.92], [0.0, 7.71, 20.07], [0.0, 3.86, 20.32], [0.0, 9.86, 20.32], [0.0, 0.01, 20.58], [1.72, 2.5, 20.73], [1.72, 9.97, 21.74], [1.72, 6.44, 22.04], [1.72, 0.38, 22.12], [0.0, 4.86, 22.24], [6.81, 10.88, 23.99], [1.81, 3.58, 23.97], [1.66, 9.39, 24.06], [1.88, 5.91, 24.64], [1.56, 1.37, 25.52], [0.15, 3.87, 25.63], [6.76, 11.96, 25.86], [0.14, 6.06, 25.96], [0.1, 8.15, 26.29], [1.66, 10.67, 26.34], [2.06, 5.91, 27.63], [1.6, 2.97, 27.36], [1.76, 8.92, 27.78], [6.44, 0.55, 27.93], [3.44, 10.56, 7.24], [5.16, 3.04, 7.38], [5.16, 9.08, 7.46], [5.16, 5.42, 7.73], [5.16, 1.0, 8.71], [3.44, 3.39, 8.83], [3.44, 11.63, 9.07], [3.44, 5.6, 9.07], [3.44, 7.76, 9.35], [5.16, 10.24, 9.49], [5.16, 5.71, 10.53], [5.16, 2.17, 10.85], [5.16, 8.1, 10.9], [3.44, 0.59, 11.0], [3.44, 6.72, 12.8], [5.16, 11.21, 12.92], [5.16, 5.15, 13.01], [5.16, 1.62, 13.3], [5.16, 9.09, 14.31], [3.44, 11.58, 14.46], [3.44, 7.72, 14.72], [3.44, 1.72, 14.72], [3.44, 3.87, 14.97], [5.16, 6.36, 15.12], [5.16, 1.83, 16.13], [5.16, 10.3, 16.43], [5.16, 4.24, 16.52], [3.44, 8.73, 16.63], [3.44, 2.86, 18.41], [5.16, 7.34, 18.52], [5.16, 1.28, 18.61], [5.16, 9.76, 18.91], [5.16, 5.22, 19.92], [3.44, 7.71, 20.07], [3.44, 3.86, 20.32], [3.44, 9.86, 20.32], [3.44, 0.01, 20.58], [5.16, 2.5, 20.73], [5.16, 9.97, 21.74], [5.16, 6.44, 22.04], [5.16, 0.38, 22.12], [3.44, 4.86, 22.24], [3.36, 10.97, 23.95], [5.2, 3.41, 24.28], [5.05, 9.38, 24.1], [5.23, 5.88, 24.68], [5.07, 1.36, 25.55], [3.4, 3.79, 25.89], [3.33, 0.04, 25.84], [3.58, 5.99, 26.06], [3.58, 8.09, 26.45], [5.01, 10.62, 26.25], [5.59, 5.65, 27.6], [5.04, 2.53, 27.99], [5.23, 8.87, 27.78], [3.13, 1.05, 27.88], [0.76, 3.39, 40.76], [4.2, 2.46, 40.76], [6.28, 1.43, 39.88], [2.84, 4.42, 39.87], [2.19, 1.51, 39.57], [5.63, 10.34, 39.58], [0.8, 11.56, 38.85], [4.24, 0.29, 38.86], [2.48, 3.28, 37.71], [5.92, 2.57, 37.71], [1.06, 1.38, 36.84], [4.51, 4.46, 36.83], [3.92, 1.41, 36.56], [0.49, 10.44, 36.54], [2.54, 11.53, 35.62], [5.96, 0.32, 35.63], [4.29, 3.32, 34.63], [0.86, 2.52, 34.63], [2.91, 1.4, 33.75], [6.34, 4.45, 33.78], [5.75, 1.45, 33.46], [2.32, 10.37, 33.37], [4.37, 11.52, 32.55], [0.91, 0.24, 32.62], [5.99, 3.38, 31.53], [2.63, 2.62, 31.51], [4.69, 1.39, 30.8], [1.09, 4.43, 30.52], [0.63, 1.56, 30.56], [4.08, 10.4, 30.27], [6.14, 11.7, 29.53], [2.75, 0.42, 29.58], [0.76, 9.39, 40.76], [4.2, 8.46, 40.76], [6.28, 7.43, 39.88], [2.84, 10.42, 39.87], [2.19, 7.51, 39.57], [5.63, 4.34, 39.58], [0.8, 5.56, 38.85], [4.24, 6.29, 38.86], [2.48, 9.28, 37.71], [5.92, 8.57, 37.71], [1.06, 7.38, 36.84], [4.51, 10.46, 36.83], [3.92, 7.41, 36.56], [0.49, 4.44, 36.54], [2.54, 5.53, 35.62], [5.96, 6.32, 35.63], [4.29, 9.32, 34.63], [0.86, 8.52, 34.63], [2.9, 7.45, 33.72], [6.34, 10.39, 33.72], [5.76, 7.49, 33.36], [2.32, 4.4, 33.39], [4.34, 5.64, 32.55], [0.91, 6.26, 32.57], [6.09, 9.29, 31.38], [2.53, 8.6, 31.39], [4.53, 7.39, 30.53], [1.23, 10.61, 30.53], [0.5, 7.35, 30.43], [3.95, 4.43, 30.41], [5.94, 5.57, 29.4], [2.49, 6.19, 29.42]], "relaxed_positions_A": [[6.88, 10.56, 7.24], [1.72, 3.04, 7.38], [1.72, 9.08, 7.46], [1.72, 5.42, 7.73], [1.72, 1.0, 8.71], [0.0, 3.39, 8.83], [6.88, 11.63, 9.07], [0.0, 5.6, 9.07], [6.88, 7.76, 9.35], [1.72, 10.24, 9.49], [1.72, 5.71, 10.53], [1.72, 2.17, 10.85], [1.72, 8.1, 10.9], [0.0, 0.59, 11.0], [0.0, 6.72, 12.8], [1.72, 11.21, 12.92], [1.72, 5.15, 13.01], [1.72, 1.62, 13.3], [1.72, 9.09, 14.31], [0.0, 11.58, 14.46], [0.0, 7.72, 14.72], [0.0, 1.72, 14.72], [0.0, 3.87, 14.97], [1.72, 6.36, 15.12], [1.72, 1.83, 16.13], [1.72, 10.3, 16.43], [1.72, 4.24, 16.52], [0.0, 8.73, 16.63], [0.0, 2.86, 18.41], [1.72, 7.34, 18.52], [1.72, 1.28, 18.61], [1.72, 9.76, 18.91], [1.72, 5.22, 19.92], [0.0, 7.71, 20.07], [0.0, 3.86, 20.32], [0.0, 9.86, 20.32], [0.0, 0.01, 20.58], [1.72, 2.5, 20.73], [1.72, 9.97, 21.74], [1.72, 6.44, 22.04], [1.72, 0.38, 22.12], [0.0, 4.86, 22.24], [6.73, 11.02, 24.01], [1.78, 3.6, 23.99], [1.56, 9.48, 24.2], [1.98, 5.84, 24.43], [1.5, 1.44, 25.51], [0.11, 3.89, 25.56], [6.67, 12.04, 25.9], [0.06, 6.3, 25.94], [-0.33, 8.71, 26.85], [1.58, 10.74, 26.3], [2.23, 5.98, 27.71], [1.46, 3.12, 27.32], [1.51, 9.11, 27.94], [6.45, 0.71, 27.92], [3.44, 10.56, 7.24], [5.16, 3.04, 7.38], [5.16, 9.08, 7.46], [5.16, 5.42, 7.73], [5.16, 1.0, 8.71], [3.44, 3.39, 8.83], [3.44, 11.63, 9.07], [3.44, 5.6, 9.07], [3.44, 7.76, 9.35], [5.16, 10.24, 9.49], [5.16, 5.71, 10.53], [5.16, 2.17, 10.85], [5.16, 8.1, 10.9], [3.44, 0.59, 11.0], [3.44, 6.72, 12.8], [5.16, 11.21, 12.92], [5.16, 5.15, 13.01], [5.16, 1.62, 13.3], [5.16, 9.09, 14.31], [3.44, 11.58, 14.46], [3.44, 7.72, 14.72], [3.44, 1.72, 14.72], [3.44, 3.87, 14.97], [5.16, 6.36, 15.12], [5.16, 1.83, 16.13], [5.16, 10.3, 16.43], [5.16, 4.24, 16.52], [3.44, 8.73, 16.63], [3.44, 2.86, 18.41], [5.16, 7.34, 18.52], [5.16, 1.28, 18.61], [5.16, 9.76, 18.91], [5.16, 5.22, 19.92], [3.44, 7.71, 20.07], [3.44, 3.86, 20.32], [3.44, 9.86, 20.32], [3.44, 0.01, 20.58], [5.16, 2.5, 20.73], [5.16, 9.97, 21.74], [5.16, 6.44, 22.04], [5.16, 0.38, 22.12], [3.44, 4.86, 22.24], [3.26, 10.98, 23.97], [5.19, 3.52, 24.23], [4.97, 9.43, 24.29], [5.1, 5.85, 24.58], [4.97, 1.45, 25.55], [3.38, 3.83, 25.97], [3.21, 0.16, 25.85], [3.48, 6.06, 25.95], [3.49, 8.16, 26.16], [4.83, 10.76, 26.25], [5.61, 5.43, 27.69], [4.93, 2.74, 27.75], [4.72, 9.09, 27.89], [3.05, 1.15, 27.88], [0.82, 3.51, 40.8], [4.25, 2.58, 40.8], [6.33, 1.55, 39.92], [2.89, 4.54, 39.91], [2.24, 1.63, 39.61], [5.68, 10.46, 39.61], [0.86, 11.67, 38.89], [4.3, 0.41, 38.89], [2.53, 3.4, 37.75], [5.97, 2.69, 37.75], [1.11, 1.5, 36.87], [4.56, 4.58, 36.87], [3.97, 1.53, 36.6], [0.54, 10.56, 36.58], [2.59, 11.64, 35.66], [6.01, 0.44, 35.67], [4.34, 3.44, 34.67], [0.91, 2.64, 34.67], [2.95, 1.55, 33.77], [6.39, 4.53, 33.8], [5.8, 1.54, 33.48], [2.35, 10.49, 33.41], [4.39, 11.66, 32.59], [0.94, 0.35, 32.65], [6.07, 3.49, 31.53], [2.68, 2.72, 31.52], [4.73, 1.55, 30.78], [1.17, 4.53, 30.54], [0.67, 1.67, 30.59], [4.16, 10.6, 30.31], [6.2, 11.87, 29.52], [2.76, 0.56, 29.58], [0.82, 9.51, 40.8], [4.25, 8.58, 40.8], [6.33, 7.55, 39.92], [2.89, 10.54, 39.91], [2.24, 7.63, 39.61], [5.68, 4.46, 39.61], [0.86, 5.67, 38.89], [4.3, 6.41, 38.89], [2.53, 9.4, 37.75], [5.97, 8.69, 37.75], [1.11, 7.5, 36.87], [4.56, 10.58, 36.87], [3.97, 7.53, 36.6], [0.54, 4.56, 36.58], [2.59, 5.64, 35.66], [6.01, 6.44, 35.67], [4.34, 9.44, 34.67], [0.91, 8.64, 34.67], [2.95, 7.61, 33.72], [6.38, 10.48, 33.72], [5.81, 7.6, 33.41], [2.38, 4.53, 33.44], [4.39, 5.77, 32.63], [0.95, 6.37, 32.64], [6.15, 9.37, 31.36], [2.63, 8.71, 31.37], [4.63, 7.47, 30.49], [1.28, 10.69, 30.54], [0.6, 7.41, 30.46], [4.02, 4.54, 30.53], [6.0, 5.65, 29.41], [2.6, 6.26, 29.45]], "largest_force_eV_per_A": 0.078}, "notes_on_the_results": {"warnings": ["The Fermi level has reached r²SCAN's own conduction band, whose carriers hold it back, so the barriers are less sure. The edges are read just behind the relaxed atoms."]}, "run_times": ["structure search with the learned potential PET-MAD and D3 (176 atoms): 537 s on 16 vCPUs (AMD EPYC).", "r²SCAN+rVV10 potentials and edges of a bulk crystal in our DFT code (14 atoms): 8 s on 16 vCPUs (AMD EPYC).", "HSE06 band edges of a bulk crystal in our DFT code (14 atoms): 11 s on 16 vCPUs (Intel Xeon).", "r²SCAN+rVV10 relaxation of a slab in our DFT code, 3 runs (64 to 176 atoms): 118 to 1,735 s each on 16 vCPUs (AMD EPYC).", "r²SCAN+rVV10 single point of a slab in our DFT code (176 atoms): 545 s on 60 vCPUs (Intel Xeon).", "r²SCAN+rVV10 single point of a slab in our DFT code, 2 runs (64 to 112 atoms): 89 to 167 s each on 16 vCPUs (AMD EPYC)."]}